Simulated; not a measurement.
{"material": "Fm-3m BaO(100) on Pnnm RuAs₂(101)", "family": "junctions of semiconductors and insulators", "design": {"substrate": "RuAs2", "film": "BaO", "fit": 1}, "method": "One abrupt interface between two stoichiometric slabs in vacuum, at 0 K, with the film strained to the substrate. Indices are on the axes of each space group's standard setting. Each crystal was relaxed beforehand in r²SCAN+rVV10 in VASP. The learned potential PET-MAD ranked its faces and endings, and with D3 chose the arrangement, and but for magnetic metals and some other magnets set the film's thinning and inner displacements and each slab's far face, which DFT holds as they are. r²SCAN+rVV10 in our DFT code (PAW, 480 eV, dipole correction) relaxed up to 6 Å on each side of the interface, and the same atoms of each slab alone, for up to three pairs of endings. The values are those of the pair with the highest work of separation less the cost of its two cuts, which is the potential's less what the bare slabs gain in DFT. Band edges are those of the unstrained bulk crystals in HSE06, plus any spin–orbit shift from r²SCAN in VASP, lined up by the atoms' potentials in each slab's middle, and followed to the interface along any field there.", "check_against_measurements": {"summary": "The valence offsets were compared with published measurements on 103 pairs, whatever face was measured, and the conduction offsets on 40, many of them derived from measured gaps. They were 0.91 and 0.93 eV off (root mean square). Half of the valence offsets were within 0.38 eV, but 19 missed by over 1 eV, and the worst by 3.9 eV. Sorted afterwards, those with a face that is said to be made neutral by a partly filled plane, or with a warning of a field, did no better than predicting no change, and those with a gap of over 6 eV were about 1.2 eV off. The work and the dipole are unchecked. About a fifth of the library was added after this comparison: most of its magnets, ordered alloys and semimetals, every crystal of over 24 atoms, and those with Pr, Nd or a noble gas.", "properties": {"valence offset": {"bar": "missed, with a mean error in a change of 0.92 eV, against a bar of 0.35 and 1.76 for predicting no change", "least_change_taken_as_resolved": "0.95 eV"}, "conduction offset": {"bar": "missed, with a mean error in a change of 0.70 eV, against a bar of 0.35 and 1.42 for predicting no change", "least_change_taken_as_resolved": "0.95 eV"}}}, "known_limit": "Our DFT code often warns that a k-mesh, which is shifted off Γ, lacks the crystal's symmetry. For 107 bulk crystals with that warning, the HSE06 gaps were within 0.1 eV of VASP's. Its effect on the slabs is untested.", "warnings": ["Nothing tests how far the two crystals would react in time, or whether this interface could be grown. Other faces, endings or oxygen contents can give very different values."], "caution": "Some of these results are doubtful; see the notes after them.", "substrate": {"formula": "RuAs2", "space_group": "Pnnm", "lattice_lengths_A": [5.427, 6.193, 2.992], "face": "(101)", "cells_in_the_ending": 1, "outer_planes_before_relaxing": "As₂, Ru₂ at 0.4 Å, As₂ at 0.9 Å, As₂ at 2.6 Å", "on_the_relaxed_bare_face": "each element's outermost atom lies at a depth of 0.0 Å for As and 0.4 Å for Ru", "hse06_gap_eV": 1.0, "r2scan_rvv10_gap_without_spin_orbit_coupling_eV": 0.62, "spin_orbit_coupling_included": true, "bare_ionisation_energy_eV": 5.3, "bare_electron_affinity_eV": 4.31}, "film": {"formula": "BaO", "space_group": "Fm-3m", "lattice_lengths_A": [5.516, 5.516, 5.516], "face": "(100)", "cells_in_the_ending": 1, "outer_planes_before_relaxing": "BaO, BaO at 2.8 Å", "on_the_relaxed_bare_face": "each element's outermost atom lies at a depth of 0.0 Å for Ba and 0.1 Å for O", "note": "The lattice lengths are the unstrained crystal's, and the bare levels the strained film's.", "hse06_gap_eV": 3.23, "r2scan_rvv10_gap_without_spin_orbit_coupling_eV": 2.27, "spin_orbit_coupling_included": true, "bare_ionisation_energy_eV": 4.11, "bare_electron_affinity_eV": 0.88}, "fit": "5 cells of BaO(100) on 2 of RuAs₂(101), with [031] along [1-1-1], in 76.8 Å² and 178 atoms; the film is strained by +0.5% and +0.4% in the plane and −0.1% along its normal", "values": {"valence_offset_eV": -1.94, "conduction_offset_eV": 0.29, "work_of_separation_J_per_m2": 0.89, "shortest_distance_across_A": 1.89, "interface_dipole_eV": -3.13, "alignment": "straddling (type I), with the lower conduction edge in RuAs₂ and the higher valence edge in RuAs₂"}, "standard_errors": {}, "definitions": {"valence_offset_eV": "The film's valence edge less the substrate's.", "conduction_offset_eV": "The film's conduction edge less the substrate's.", "work_of_separation_J_per_m2": "The energy to part the interface into two relaxed slabs, with the film still strained.", "shortest_distance_across_A": "The shortest distance between an atom of the substrate and one of the film.", "interface_dipole_eV": "How far joining raises the film's levels against the substrate's, from where a common vacuum level puts them."}, "search": ["the learned potential PET-MAD, with D3's dispersion, relaxed 32 placings, and has a work of separation of 0.96 J/m² for this one", "RuAs₂ ends, before relaxing and in one cell of its face, in As₂, Ru₂ at 0.4 Å, As₂ at 0.9 Å, As₂ at 2.6 Å", "BaO ends, before relaxing and in one cell of its face, in BaO, BaO at 2.8 Å"], "other_endings": [], "bonding": "shortest distance across 1.89 Å (O–As, the film's atom first); contacts within 1.17 times their covalent radii and 0.7 Å of both atoms' shortest: O–As 2.6 per nm² at 1.89–1.91 Å, Ba–Ru 3.9 per nm² at 3.08–3.56 Å, Ba–As 5.2 per nm² at 3.11–3.36 Å", "structure": {"cell_A": [[6.193, 6.197, 0.0], [-6.193, 6.197, 0.0], [0.0, 0.0, 56.0]], "symbols": "As As Ru Ru As As As As Ru Ru As As As As Ru Ru As As As As Ru Ru As As As As Ru Ru As As As As Ru Ru As As As As Ru Ru As As As As Ru Ru As As As As Ru Ru As As As As Ru Ru As As As As Ru Ru As As As As Ru Ru As As As As Ru Ru As As As As Ru Ru As As As As Ru Ru As As As As Ru Ru As As As As Ru Ru As As As As Ru Ru As As Ba O Ba O Ba O Ba O Ba O Ba O Ba O Ba O Ba O Ba O Ba O Ba O Ba O Ba O Ba O Ba O Ba O Ba O Ba O Ba O Ba O Ba O Ba O Ba O Ba O Ba O Ba O Ba O Ba O Ba O Ba O Ba O Ba O Ba O Ba O", "substrate_atoms": 108, "positions_from_the_learned_potential_A": [[2.25, 4.58, 7.5], [0.85, 1.48, 7.51], [0.07, 5.45, 7.98], [-3.16, 8.54, 7.98], [3.94, 6.29, 8.09], [-0.84, 9.39, 8.09], [2.27, 3.12, 10.07], [-5.36, 6.22, 10.07], [-0.01, 3.92, 10.5], [-3.08, 7.02, 10.5], [3.94, 4.77, 10.9], [-0.84, 7.86, 10.9], [-3.92, 7.85, 12.65], [0.83, 4.76, 12.65], [0.0, 2.47, 13.1], [3.1, 5.57, 13.1], [-2.27, 9.48, 13.54], [-0.83, 6.38, 13.54], [-3.92, 6.41, 15.27], [0.83, 3.31, 15.27], [0.0, 1.02, 15.72], [3.1, 4.12, 15.72], [-2.27, 8.03, 16.16], [-0.83, 11.13, 16.16], [2.27, 4.97, 17.89], [0.83, 1.87, 17.89], [-0.0, 5.78, 18.34], [-3.1, 8.88, 18.34], [-2.27, 6.59, 18.78], [-0.83, 9.69, 18.78], [2.27, 3.52, 20.51], [-5.37, 6.62, 20.51], [0.0, 4.33, 20.96], [-3.1, 7.43, 20.96], [3.92, 5.14, 21.4], [-0.83, 8.24, 21.4], [-3.92, 8.28, 23.13], [0.83, 5.18, 23.13], [-0.0, 2.89, 23.58], [3.1, 5.99, 23.58], [-2.27, 9.9, 24.02], [-0.83, 6.8, 24.02], [-3.94, 6.8, 25.75], [0.84, 3.71, 25.75], [0.01, 1.46, 26.22], [3.08, 4.56, 26.2], [-2.27, 8.44, 26.56], [-0.83, 11.55, 26.59], [2.26, 5.26, 28.5], [0.84, 2.17, 28.52], [-0.03, 12.28, 28.69], [-3.03, 9.19, 28.69], [-2.27, 6.95, 28.94], [-0.8, 10.02, 28.93], [-3.95, 4.58, 7.5], [0.85, 7.68, 7.51], [0.07, 11.64, 7.98], [3.03, 8.54, 7.98], [-2.25, 6.29, 8.09], [-0.84, 3.19, 8.09], [2.27, 9.32, 10.07], [0.83, 6.22, 10.07], [-0.01, 10.12, 10.5], [3.11, 7.02, 10.5], [-2.25, 4.77, 10.9], [-0.84, 1.67, 10.9], [2.27, 7.85, 12.65], [0.83, 10.95, 12.65], [0.0, 8.66, 13.1], [-3.1, 5.57, 13.1], [-2.27, 3.28, 13.54], [5.37, 6.38, 13.54], [2.27, 6.41, 15.27], [0.83, 9.51, 15.27], [-0.0, 7.22, 15.72], [-3.1, 4.12, 15.72], [3.92, 8.03, 16.16], [-0.83, 4.93, 16.16], [-3.92, 4.97, 17.89], [0.83, 8.07, 17.89], [-0.0, 11.97, 18.34], [3.1, 8.88, 18.34], [3.92, 6.59, 18.78], [-0.83, 3.49, 18.78], [2.27, 9.72, 20.51], [0.83, 6.62, 20.51], [0.0, 10.53, 20.96], [3.1, 7.43, 20.96], [-2.27, 5.14, 21.4], [-0.83, 2.04, 21.4], [2.27, 8.28, 23.13], [0.83, 11.37, 23.13], [-0.0, 9.09, 23.58], [-3.1, 5.99, 23.58], [-2.27, 3.7, 24.02], [5.37, 6.8, 24.02], [2.27, 6.82, 25.76], [0.84, 9.9, 25.74], [0.02, 7.64, 26.15], [-3.1, 4.54, 26.16], [-2.25, 2.26, 26.68], [-0.82, 5.32, 26.61], [-3.96, 5.22, 28.52], [0.88, 8.31, 28.48], [-0.08, 6.1, 28.69], [3.16, 9.18, 28.76], [3.98, 6.9, 29.51], [-0.89, 3.93, 29.54], [2.78, 9.03, 48.5], [0.3, 7.78, 48.36], [0.3, 7.79, 45.78], [2.77, 9.03, 45.83], [2.78, 9.03, 43.01], [0.3, 7.79, 43.01], [0.3, 7.79, 40.25], [2.78, 9.03, 40.25], [2.78, 9.03, 37.49], [0.3, 7.79, 37.49], [0.34, 7.76, 34.77], [2.88, 9.01, 34.63], [-0.99, 10.2, 32.05], [0.25, 7.85, 32.25], [0.3, 1.59, 48.5], [4.02, 6.54, 48.36], [4.02, 6.55, 45.78], [0.3, 1.59, 45.83], [0.3, 1.59, 43.01], [4.02, 6.55, 43.01], [4.02, 6.55, 40.25], [0.3, 1.59, 40.25], [0.3, 1.59, 37.49], [4.02, 6.55, 37.49], [4.01, 6.58, 34.75], [0.21, 1.61, 34.65], [2.53, 9.15, 31.82], [3.88, 6.63, 31.38], [1.54, 5.31, 48.5], [-0.94, 4.06, 48.36], [-0.93, 4.07, 45.78], [1.53, 5.31, 45.83], [1.54, 5.31, 43.01], [-0.94, 4.07, 43.01], [-0.94, 4.07, 40.25], [1.54, 5.31, 40.25], [1.54, 5.31, 37.49], [-0.94, 4.07, 37.49], [-0.93, 4.03, 34.73], [1.54, 5.31, 34.62], [-2.13, 6.62, 32.05], [-0.83, 3.92, 31.44], [-0.94, 10.27, 48.5], [2.78, 2.82, 48.36], [2.78, 2.84, 45.78], [-0.94, 10.27, 45.83], [-0.94, 10.27, 43.01], [2.78, 2.83, 43.01], [2.78, 2.83, 40.25], [-0.94, 10.27, 40.25], [-0.94, 10.27, 37.49], [2.78, 2.83, 37.49], [2.73, 2.86, 34.76], [-1.0, 10.35, 34.72], [1.54, 5.29, 31.74], [2.77, 2.85, 32.2], [-2.18, 6.55, 48.5], [-4.65, 5.3, 48.36], [-4.65, 5.31, 45.78], [-2.18, 6.55, 45.83], [-2.17, 6.55, 43.01], [-4.65, 5.31, 43.01], [-4.65, 5.31, 40.25], [-2.17, 6.55, 40.25], [-2.17, 6.55, 37.49], [-4.65, 5.31, 37.49], [-4.66, 5.32, 34.77], [-2.12, 6.49, 34.71], [0.53, 1.47, 31.76], [-4.62, 5.34, 32.27]], "relaxed_positions_A": [[2.25, 4.58, 7.5], [0.85, 1.48, 7.51], [0.07, 5.45, 7.98], [-3.16, 8.54, 7.98], [3.94, 6.29, 8.09], [-0.84, 9.39, 8.09], [2.27, 3.12, 10.07], [-5.36, 6.22, 10.07], [-0.01, 3.92, 10.5], [-3.08, 7.02, 10.5], [3.94, 4.77, 10.9], [-0.84, 7.86, 10.9], [-3.92, 7.85, 12.65], [0.83, 4.76, 12.65], [0.0, 2.47, 13.1], [3.1, 5.57, 13.1], [-2.27, 9.48, 13.54], [-0.83, 6.38, 13.54], [-3.92, 6.41, 15.27], [0.83, 3.31, 15.27], [0.0, 1.02, 15.72], [3.1, 4.12, 15.72], [-2.27, 8.03, 16.16], [-0.83, 11.13, 16.16], [2.27, 4.97, 17.89], [0.83, 1.87, 17.89], [0.0, 5.78, 18.34], [-3.1, 8.88, 18.34], [-2.27, 6.59, 18.78], [-0.83, 9.69, 18.78], [2.27, 3.52, 20.51], [-5.37, 6.62, 20.51], [0.0, 4.33, 20.96], [-3.1, 7.43, 20.96], [3.92, 5.14, 21.4], [-0.83, 8.24, 21.4], [-3.92, 8.28, 23.13], [0.83, 5.18, 23.13], [0.0, 2.89, 23.58], [3.1, 5.99, 23.58], [-2.27, 9.9, 24.02], [-0.83, 6.8, 24.02], [-3.94, 6.82, 25.74], [0.85, 3.72, 25.76], [0.0, 1.49, 26.23], [3.08, 4.57, 26.2], [-2.26, 8.46, 26.56], [-0.85, 11.58, 26.59], [2.26, 5.22, 28.5], [0.85, 2.12, 28.56], [-0.02, 12.22, 28.7], [-3.03, 9.15, 28.7], [-2.25, 6.91, 28.99], [-0.78, 9.99, 29.02], [-3.95, 4.58, 7.5], [0.85, 7.68, 7.51], [0.07, 11.64, 7.98], [3.03, 8.54, 7.98], [-2.25, 6.29, 8.09], [-0.84, 3.19, 8.09], [2.27, 9.32, 10.07], [0.83, 6.22, 10.07], [-0.01, 10.12, 10.5], [3.11, 7.02, 10.5], [-2.25, 4.77, 10.9], [-0.84, 1.67, 10.9], [2.27, 7.85, 12.65], [0.83, 10.95, 12.65], [0.0, 8.66, 13.1], [-3.1, 5.57, 13.1], [-2.27, 3.28, 13.54], [5.37, 6.38, 13.54], [2.27, 6.41, 15.27], [0.83, 9.51, 15.27], [0.0, 7.22, 15.72], [-3.1, 4.12, 15.72], [3.92, 8.03, 16.16], [-0.83, 4.93, 16.16], [-3.92, 4.97, 17.89], [0.83, 8.07, 17.89], [0.0, 11.97, 18.34], [3.1, 8.88, 18.34], [3.92, 6.59, 18.78], [-0.83, 3.49, 18.78], [2.27, 9.72, 20.51], [0.83, 6.62, 20.51], [0.0, 10.53, 20.96], [3.1, 7.43, 20.96], [-2.27, 5.14, 21.4], [-0.83, 2.04, 21.4], [2.27, 8.28, 23.13], [0.83, 11.37, 23.13], [0.0, 9.09, 23.58], [-3.1, 5.99, 23.58], [-2.27, 3.7, 24.02], [5.37, 6.8, 24.02], [2.27, 6.82, 25.75], [0.82, 9.93, 25.73], [0.02, 7.66, 26.16], [-3.1, 4.56, 26.17], [-2.26, 2.26, 26.66], [-0.81, 5.33, 26.61], [-3.94, 5.2, 28.45], [0.9, 8.3, 28.4], [-0.05, 6.07, 28.7], [3.15, 9.13, 28.77], [3.99, 6.85, 29.5], [-0.88, 3.88, 29.53], [2.76, 9.0, 48.52], [0.28, 7.75, 48.38], [0.29, 7.77, 45.8], [2.75, 9.0, 45.85], [2.76, 9.0, 43.03], [0.28, 7.76, 43.03], [0.28, 7.76, 40.27], [2.76, 9.0, 40.27], [2.76, 9.0, 37.51], [0.28, 7.76, 37.51], [0.33, 7.73, 34.8], [2.86, 8.98, 34.69], [-1.02, 10.15, 32.12], [0.27, 7.79, 32.28], [0.28, 1.57, 48.52], [4.0, 6.51, 48.38], [4.0, 6.53, 45.8], [0.28, 1.57, 45.85], [0.28, 1.57, 43.03], [4.0, 6.52, 43.03], [4.0, 6.52, 40.27], [0.28, 1.57, 40.27], [0.28, 1.57, 37.51], [4.0, 6.52, 37.51], [3.99, 6.55, 34.73], [0.18, 1.58, 34.74], [2.51, 9.13, 31.78], [3.88, 6.62, 31.38], [1.52, 5.28, 48.52], [-0.95, 4.03, 48.38], [-0.95, 4.05, 45.8], [1.51, 5.29, 45.85], [1.52, 5.28, 43.03], [-0.96, 4.05, 43.03], [-0.96, 4.05, 40.27], [1.52, 5.28, 40.27], [1.52, 5.28, 37.51], [-0.96, 4.05, 37.51], [-0.95, 4.01, 34.7], [1.52, 5.28, 34.68], [-2.17, 6.59, 32.1], [-0.83, 3.9, 31.43], [-0.96, 10.24, 48.52], [2.76, 2.8, 48.38], [2.76, 2.81, 45.8], [-0.96, 10.24, 45.85], [-0.96, 10.24, 43.03], [2.76, 2.81, 43.03], [2.76, 2.81, 40.27], [-0.96, 10.24, 40.27], [-0.96, 10.24, 37.51], [2.76, 2.81, 37.51], [2.7, 2.81, 34.8], [-1.02, 10.31, 34.78], [1.54, 5.25, 31.78], [2.76, 2.83, 32.28], [-2.19, 6.52, 48.52], [-4.67, 5.27, 48.38], [-4.67, 5.29, 45.8], [-2.2, 6.53, 45.85], [-2.19, 6.52, 43.03], [-4.67, 5.28, 43.03], [-4.67, 5.28, 40.27], [-2.19, 6.52, 40.27], [-2.19, 6.52, 37.51], [-4.67, 5.28, 37.51], [-4.68, 5.28, 34.81], [-2.13, 6.47, 34.77], [0.5, 1.42, 31.75], [-4.6, 5.32, 32.33]], "largest_force_eV_per_A": 0.039}, "notes_on_the_results": {"warnings": ["The slab of RuAs₂ carries a field, by which its levels are put 0.14 eV lower at the interface than in its middle. The values are less sure for that.", "Alone, the slab of RuAs₂ has states deep in its gap, as a face that isn't fully reconstructed does. Its bare levels, the dipole and the work may therefore be far from a real surface's, and so may the line-up where the crystals hardly bond.", "The joined cell has next to no gap in r²SCAN, so the offsets depend on how the states there are filled."]}, "run_times": ["structure search with the learned potential PET-MAD and D3 (178 atoms): 220 s on 16 vCPUs (AMD EPYC).", "r²SCAN+rVV10 potentials and edges of a bulk crystal in our DFT code, 2 runs (2 to 6 atoms): 4 to 9 s each on 16 vCPUs (AMD EPYC).", "HSE06 band edges of a bulk crystal in our DFT code, 2 runs (2 to 6 atoms): 5 to 8 s each on 16 vCPUs (AMD EPYC).", "r²SCAN+rVV10 relaxation of a slab in our DFT code, 3 runs (70 to 178 atoms): 82 to 2,051 s each on 16 vCPUs (Intel Xeon).", "r²SCAN+rVV10 single point of a slab in our DFT code (178 atoms): 535 s on 60 vCPUs (Intel Xeon).", "r²SCAN+rVV10 single point of a slab in our DFT code, 2 runs (70 to 108 atoms): 64 to 373 s each on 16 vCPUs (AMD EPYC, Intel Xeon)."]}